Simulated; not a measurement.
{"formula": "Sr(NH3)2I2", "space_group": "C2/m", "property": "Bader charges", "method": {"name": "r²SCAN+rVV10, with Bader's analysis of the density", "program": "our DFT code", "known_error": "In our tests on over 100 crystals, our DFT code's and VASP's mean charges of an element differed by 0.01 e in the median, and by about 0.3 e at most, in perchlorates, where our DFT code's match a calculation with all the electrons."}, "notes": ["A Bader charge is not an oxidation state: in a salt it's usually smaller, and in an alloy it also counts how the atoms share the space.", "Our own script averages the atoms' charges, and gives any maximum of the density on a bond between two like atoms of a non-metal or metalloid to those atoms.", "The values leave out spin–orbit coupling.", "The remaining notes are on the crystal's structure and ground state.", "The gap in r²SCAN+rVV10 is typically 20 to 30% too narrow, by our tests.", "With spin–orbit coupling a gap in r²SCAN+rVV10 is usually too narrow, so it needn't be nearer the real one than the gap without."], "structure": {"cell": {"a": 14.321, "b": 4.794, "c": 6.371, "beta": 99.62}, "sites": [["Sr", "2a", 0, 0, 0], ["N", "4i", 0.1324, 0, 0.3408], ["H", "4i", 0.1973, 0, 0.295], ["H", "8j", 0.1312, 0.1685, 0.4378], ["I", "4i", 0.3813, 0, 0.188]], "relaxed_in": "r²SCAN+rVV10", "starting_structure": "a guess, made by putting other elements into another crystal's structure, and relaxing or resizing it with learned potentials"}, "values": {"mean_charges_e": {"Sr": 1.59, "N": -1.22, "H": 0.4, "I": -0.76}, "mean_basin_volumes_Å3": {"Sr": 19.9, "N": 20.4, "H": 4.5, "I": 59.0}}, "ground_state": {"method": "r²SCAN+rVV10", "program": "our DFT code", "energy_above_hull_meV_per_atom": 0, "magnetic_order": "none"}, "notes_on_the_results": {"notes": ["The basins leave out 4% of the cell, where the density is under 0.001 electrons per bohr³."]}, "run_times": {"this_property": ["Our DFT code, r²SCAN+rVV10 single point with Bader charges (11 atoms, 192 k-points): 7 s on 16 vCPUs (AMD EPYC)."]}}